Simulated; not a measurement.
{"material": "amorphous Si₆₃Ta₂₆Al₁₁ oxynitride with 39% N", "family": "silicate, aluminate and oxynitride glasses", "design": {"Al": 11, "Mg": 0, "Sr": 0, "La": 0, "Y": 0, "Sc": 0, "Ta": 26, "Ti": 0, "nitrogen": 39}, "nominal_atomic_percent": {"Si": 23.02, "Ta": 9.5, "Al": 4.02, "O": 38.71, "N": 24.75}, "method": "One small cell of this glass, which a learned potential quenched from the melt. r²SCAN in the DFT code relaxed the atoms without spin, in a cell whose volume the potential had set, and HSE06 was run on the result. A gap lies between a cell's highest filled and lowest empty levels at Γ, so tail and defect states count. The formation energy is from the elements' crystals and O₂ and N₂ molecules, with no correction. The quench is many orders of magnitude faster than any real melt's, and the glass has no hydrogen or pores, so a deposited film may be denser or lighter. This composition may crystallise, unmix or lose nitrogen when it is really melted.", "check_against_measurements": "None of these values has been checked against measurements.", "atoms_in_the_cell": {"Al": 3, "N": 19, "O": 32, "Si": 18, "Ta": 8}, "shows_crystalline_order": false, "formation_energy_ev_per_atom": -2.137, "r2scan_gap_ev": 2.64, "hse06_gap_ev": 3.516, "relaxation": {"converged": true, "steps": 6, "energy_change_ev": -0.192, "largest_force_left_ev_per_angstrom": 0.05}, "structure_from_the_learned_potential": {"cubic_cell_side_angstrom": 10.255, "positions_angstrom": {"Al": [[6.768, 5.279, 6.692], [6.565, 6.776, 4.249], [6.308, 3.2, 0.981]], "N": [[4.546, 7.784, 1.563], [8.066, 6.171, 5.36], [9.153, 6.183, 0.933], [8.513, 0.506, 5.658], [6.904, 1.232, 7.957], [1.426, 2.564, 7.949], [5.678, 9.186, 8.953], [7.807, 2.391, 0.167], [2.149, 8.017, 3.39], [1.773, 0.156, 8.906], [9.017, 1.015, 2.605], [0.422, 9.555, 6.908], [4.496, 0.378, 0.546], [3.051, 9.476, 5.648], [3.244, 4.175, 6.321], [7.893, 8.76, 7.273], [1.597, 6.894, 0.745], [10.035, 8.767, 1.842], [3.917, 1.525, 7.355]], "O": [[0.643, 4.853, 6.479], [5.758, 3.705, 7.175], [3.499, 2.04, 2.651], [8.062, 4.345, 7.697], [6.311, 6.581, 7.767], [10.113, 8.229, 9.421], [0.035, 1.669, 0.141], [0.394, 9.877, 4.143], [5.448, 2.685, 9.663], [9.242, 3.36, 4.802], [3.429, 5.203, 0.855], [5.757, 10.064, 6.156], [3.498, 5.491, 3.66], [0.917, 4.375, 0.74], [4.975, 0.276, 3.747], [5.995, 2.59, 2.557], [0.16, 5.395, 3.263], [2.04, 0.055, 1.913], [7.253, 9.47, 1.672], [5.395, 8.071, 4.53], [7.036, 7.467, 10.124], [6.696, 4.858, 0.539], [5.496, 5.56, 5.292], [0.533, 7.471, 5.429], [8.306, 8.733, 3.956], [3.022, 6.796, 5.809], [2.055, 5.123, 8.705], [9.23, 3.502, 2.014], [4.87, 2.575, 4.953], [2.571, 2.128, 0.238], [1.152, 1.689, 5.376], [6.941, 6.539, 2.539]], "Si": [[4.453, 2.962, 6.478], [4.883, 1.896, 3.492], [9.994, 4.894, 1.74], [2.036, 5.353, 0.053], [1.151, 9.269, 2.792], [7.247, 0.073, 6.759], [0.006, 7.519, 0.695], [6.781, 7.94, 8.429], [4.756, 9.473, 5.003], [8.635, 9.545, 2.533], [1.829, 4.142, 7.388], [3.818, 5.479, 5.268], [2.159, 7.999, 5.116], [7.404, 6.23, 1.015], [1.375, 1.769, 9.456], [3.157, 1.109, 1.359], [0.597, 9.325, 8.527], [9.102, 2.076, 1.202]], "Ta": [[3.139, 6.714, 2.154], [5.045, 0.851, 8.848], [9.236, 8.711, 5.708], [9.704, 5.201, 5.053], [7.199, 2.99, 8.667], [5.652, 9.028, 0.737], [9.659, 1.486, 4.508], [2.041, 0.73, 6.763]]}}, "structure_relaxed_by_dft": {"cubic_cell_side_angstrom": 10.255, "positions_angstrom": {"Al": [[6.78, 5.253, 6.711], [6.557, 6.771, 4.252], [6.327, 3.188, 0.992]], "N": [[4.532, 7.823, 1.561], [8.075, 6.151, 5.369], [9.147, 6.189, 0.934], [8.509, 0.508, 5.662], [6.907, 1.192, 7.975], [1.434, 2.581, 7.964], [5.641, 9.167, 8.94], [7.821, 2.402, 0.175], [2.151, 8.002, 3.371], [1.767, 0.18, 8.896], [9.003, 1.019, 2.62], [0.415, 9.582, 6.921], [4.534, 0.403, 0.546], [3.056, 9.478, 5.632], [3.253, 4.187, 6.334], [7.862, 8.735, 7.25], [1.583, 6.911, 0.757], [10.034, 8.778, 1.847], [3.923, 1.512, 7.346]], "O": [[0.639, 4.85, 6.471], [5.77, 3.676, 7.159], [3.489, 2.045, 2.647], [8.061, 4.284, 7.679], [6.306, 6.554, 7.784], [10.098, 8.25, 9.431], [0.052, 1.67, 0.169], [0.41, 9.917, 4.118], [5.44, 2.688, 9.635], [9.215, 3.341, 4.786], [3.424, 5.244, 0.834], [5.769, 10.079, 6.113], [3.536, 5.519, 3.666], [0.93, 4.39, 0.737], [4.963, 0.265, 3.725], [5.996, 2.563, 2.555], [0.125, 5.402, 3.276], [2.051, 0.044, 1.884], [7.268, 9.45, 1.681], [5.388, 8.065, 4.524], [7.038, 7.471, 10.129], [6.683, 4.857, 0.56], [5.502, 5.562, 5.314], [0.534, 7.505, 5.421], [8.353, 8.733, 3.973], [3.008, 6.796, 5.808], [2.042, 5.163, 8.696], [9.253, 3.511, 2.021], [4.849, 2.57, 4.945], [2.587, 2.146, 0.242], [1.131, 1.672, 5.42], [6.95, 6.538, 2.547]], "Si": [[4.454, 2.948, 6.48], [4.873, 1.882, 3.484], [10.004, 4.901, 1.727], [2.021, 5.39, 0.04], [1.164, 9.269, 2.777], [7.235, 0.051, 6.75], [10.254, 7.529, 0.705], [6.751, 7.925, 8.432], [4.754, 9.473, 4.983], [8.639, 9.553, 2.532], [1.829, 4.159, 7.397], [3.826, 5.491, 5.285], [2.183, 8.009, 5.096], [7.401, 6.227, 1.02], [1.381, 1.784, 9.473], [3.165, 1.112, 1.357], [0.592, 9.328, 8.536], [9.105, 2.086, 1.21]], "Ta": [[3.172, 6.688, 2.156], [5.038, 0.839, 8.84], [9.245, 8.682, 5.705], [9.704, 5.166, 5.043], [7.183, 2.965, 8.667], [5.652, 9.028, 0.748], [9.653, 1.471, 4.515], [2.025, 0.737, 6.792]]}}, "run_times": ["a learned potential's quench at 7 K/ps in LAMMPS, 4 melts to a run, 4 runs (397 to 402 atoms): 3,692 to 4,019 s each on 4 vCPUs (AMD EPYC).", "a learned potential's quench of 6 small cells in LAMMPS (82 atoms): 225 s on 4 vCPUs (AMD EPYC).", "r²SCAN relaxation, 6 runs (77 to 82 atoms): 32 to 87 s each on 16 vCPUs (Intel Xeon).", "r²SCAN single point, 6 runs (77 to 82 atoms): 9 to 14 s each on 16 vCPUs (Intel Xeon).", "HSE06 single point, 6 runs (77 to 82 atoms): 16 to 30 s each on 16 vCPUs (AMD EPYC, Intel Xeon)."]}